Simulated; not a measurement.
{"title": "Ordered monolayers of R–PO(OH)₂ (R = butyl) on bare CoSi₂(111), ending in a Si–Co–Si trilayer", "method": "Plane-wave PAW DFT in VASP 6.6.1, at 0 K with no vibrations. rev-vdW-DF2 relaxed the structures, and r²SCAN+rVV10, optB88-vdW and BEEF-vdW are single points on those. The three vdW-DFs use VASP's recommended PAW datasets at 500 eV, and r²SCAN+rVV10 harder ones at 600 eV. The single points have real-space projectors, a dipole correction and on a metal a finer mesh of k-points than the relaxations. Smearing is Gaussian, of 0.15 eV on a metal and otherwise 0.03, and energies are extrapolated to none. At each density, rigid molecules with extended chains were packed from random starts, the learned potential PET-MAD-S with D3 relaxed and varied the best of those, and DFT relaxed the lowest few. The free molecule is the lowest of up to four conformers, with its chain extended. A second search on the potential began from the lowest arrangements of the heads and their protons that it had found with ethyl tails.", "known_errors": "This kind of calculation missed our marks against measured monolayers, each of which was compared at its measured density, or else at the one with the lowest energy per molecule. For 33 layers the change of work function was off by 0.5 to 0.6 eV (69 to 87%, by the functional), mostly too negative, which is about as poor as guessing one value. Only 8 of those were measured from a clean face, and there rev-vdW-DF2 was off by 0.4 eV (56%). The tilts of 22 were off by 23° (109%), mostly too large. The thicknesses of 13 were off by 18%, and the densities of 18 by 19%, both mostly too small. The energies are unchecked. A second, harder search of 55 random layers found a packing over 0.1 eV lower for 3 of them, by up to 0.3 eV (16%). It moved their changes of work function, which depend strongly on the packing, by about 0.14 eV (12%) on average, and by up to 1.6 eV. Finer k-points moved 16 layers' energies by at most 0.02 eV (0.3% on average). The layer is a perfect crystal with at most three molecules in its cell, on a flat face. So small a cell can space the heads unevenly, which overstates a layer's crowding. A real layer has disordered chains, domains and pinholes, and may rebuild the face, as thiolates do on Cu, Ag and Au by binding adatoms. The search started from the stated form of the head, with acidic protons free to move, so another form may be lower. No barrier to forming the layer, or to its falling apart, was calculated. The energies leave out the entropy that a gas loses on binding, and any solvent, so they don't by themselves say which density forms. ", "face": {"name": "bare CoSi₂(111), ending in a Si–Co–Si trilayer", "made": "The slab was cut from the bulk crystal, with 3 Si–Co–Si trilayers. The lowest is held at the bulk's places. It keeps the lattice constants of r²SCAN+rVV10, and was relaxed again in each layer's own cell."}, "molecule": {"formula": "C₄H₁₁O₃P", "smiles": "OP(=O)(O)CCCC", "R": "butyl"}, "equation": "R–PO(OH)₂ → RPO₃H* + ½ H₂", "notation": "* marks what is on the face, and a negative energy is downhill from the clean face and the gas. A tilt is from the face's normal, and the thickness runs from the clean face's highest atom to each molecule's highest, both other than H, and is averaged over the cell's molecules. The change of work function is that of the vacuum level over the face, against that under the slab.", "layers": [{"molecules_per_nm²": 4.1, "area_per_molecule_Å²": 24.4, "molecules_in_the_cell": 2, "k_points": "6×6", "energy_of_the_equation_per_molecule_eV": {"rev-vdW-DF2": -2.27, "r²SCAN+rVV10": -2.52, "optB88-vdW": -2.42, "BEEF-vdW": -1.94}, "energy_per_area_in_rev-vdW-DF2_eV_per_nm²": -9.3, "change_of_work_function_eV": {"rev-vdW-DF2": -1.88, "r²SCAN+rVV10": -2.04, "optB88-vdW": -1.84, "BEEF-vdW": -1.85}, "work_function_of_the_clean_slab_eV": {"rev-vdW-DF2": 5.32, "r²SCAN+rVV10": 5.34, "optB88-vdW": 5.32, "BEEF-vdW": 5.37}, "tilt_of_each_tail_degrees": [33, 35], "thickness_Å": 7.0, "gauche_bonds_within_the_cell's_tails": 0, "each_molecule's_bonds_to_the_face_Å": ["O–Si 1.74", "O–Si 1.79, O–Si 1.82"], "packings_relaxed_with_the_potential": 240, "DFT's_other_packings_above_it_eV_per_molecule": [0.03, 0.17], "doubts": ["Some of these results are doubtful; see the notes after them."], "notes_on_the_results": {"doubts": ["Another packing fell 0.31 eV a molecule lower in rev-vdW-DF2, as an acidic H went to a metal atom, or came free, so this layer may not last."]}}, {"molecules_per_nm²": 3.28, "area_per_molecule_Å²": 30.5, "molecules_in_the_cell": 2, "k_points": "5×7", "energy_of_the_equation_per_molecule_eV": {"rev-vdW-DF2": -2.24, "r²SCAN+rVV10": -2.61, "optB88-vdW": -2.27, "BEEF-vdW": -1.9}, "energy_per_area_in_rev-vdW-DF2_eV_per_nm²": -7.3, "change_of_work_function_eV": {"rev-vdW-DF2": -2.56, "r²SCAN+rVV10": -2.74, "optB88-vdW": -2.54, "BEEF-vdW": -2.53}, "work_function_of_the_clean_slab_eV": {"rev-vdW-DF2": 5.32, "r²SCAN+rVV10": 5.34, "optB88-vdW": 5.31, "BEEF-vdW": 5.37}, "tilt_of_each_tail_degrees": [50, 55], "thickness_Å": 6.1, "gauche_bonds_within_the_cell's_tails": 0, "each_molecule's_bonds_to_the_face_Å": ["O–Si 1.79, O–Si 1.81, O–Si 1.90", "O–Si 1.79"], "packings_relaxed_with_the_potential": 236, "DFT's_other_packings_above_it_eV_per_molecule": [0.01, 0.06, 0.08], "doubts": ["Some of these results are doubtful; see the notes after them."], "notes_on_the_results": {"doubts": ["A proton has passed between the cell's heads, which hold 0 and 2 acidic H, so the equation gives only their average form.", "One of the face's Co has moved by 1.0 Å under the layer, and the values include that change of the face."]}}], "between_the_densities": {"molecules_per_nm²_with_the_lowest_energy_per_molecule": {"rev-vdW-DF2": 4.1, "r²SCAN+rVV10": 3.28, "optB88-vdW": 4.1, "BEEF-vdW": 4.1}, "one_density_is_within_0.05_eV_of_the_lowest_in_every_method": false, "energy_of_each_added_molecule_eV": {"from 3.28 to 4.10 per nm²": {"rev-vdW-DF2": -2.4, "r²SCAN+rVV10": -2.1, "optB88-vdW": -3.0, "BEEF-vdW": -2.1}}, "note": "An added molecule's energy is a small difference between two layers, which magnifies their errors several times."}, "structure_of_one_layer": {"molecules_per_nm²": 4.1, "cell_Å": [[-7.506, 0.0, 0.0], [0.0, -6.5, 0.0], [0.0, 0.0, 36.0]], "atoms_Å": ["Si -1.88 -3.25 1.00 held", "Co -1.88 -1.08 1.77 held", "Si -3.75 -2.17 2.53 held", "Si -5.64 -1.15 4.06", "Co -7.51 -2.17 5.11", "Si -7.51 0.04 5.46", "Si -3.74 -2.70 7.30", "Co -5.62 -3.74 8.00", "Si -5.55 -1.44 8.48", "Si -5.63 -3.25 1.00 held", "Co -5.63 -1.08 1.77 held", "Si 0.00 -2.17 2.53 held", "Si -1.86 -1.14 4.06", "Co -3.75 -2.17 5.03", "Si -3.75 0.05 5.32", "Si -7.51 -2.70 7.44", "Co -1.88 -3.74 8.03", "Si -1.95 -1.45 8.55", "Si 0.00 0.00 1.00 held", "Co 0.00 -4.33 1.77 held", "Si -1.88 -5.42 2.53 held", "Si -3.75 -4.28 4.04", "Co -5.64 -5.40 4.78", "Si -5.64 -3.35 5.69", "Si -1.87 -5.78 7.10", "Co -3.75 -0.49 7.44", "Si -3.75 -4.95 8.58", "Si -3.75 0.00 1.00 held", "Co -3.75 -4.33 1.77 held", "Si -5.63 -5.42 2.53 held", "Si -7.51 -4.27 4.06", "Co -1.86 -5.41 4.78", "Si -1.87 -3.36 5.70", "Si -5.64 -5.79 7.09", "Co -7.51 -0.49 7.67", "Si -7.49 -4.95 8.69", "O -7.43 -5.05 10.42", "P -7.15 -4.06 11.61", "O -5.76 -4.20 12.17", "O -7.47 -2.57 11.16", "C -8.44 -4.41 12.80", "C -8.44 -3.44 13.99", "C -9.64 -3.67 14.91", "C -9.69 -2.66 16.07", "H -6.67 -2.05 10.87", "H -8.32 -5.46 13.12", "H -9.39 -4.33 12.24", "H -8.46 -2.40 13.61", "H -7.50 -3.55 14.56", "H -9.62 -4.70 15.31", "H -10.57 -3.59 14.31", "H -10.57 -2.82 16.71", "H -8.79 -2.74 16.70", "H -9.74 -1.63 15.69", "O -2.50 -1.22 10.24", "P -3.79 -1.53 11.04", "O -5.14 -1.34 10.24", "O -3.71 -2.98 11.58", "C -3.86 -0.39 12.42", "C -5.05 -0.69 13.35", "C -5.02 0.17 14.62", "C -6.22 -0.12 15.53", "H -4.64 -3.51 11.80", "H -3.91 0.63 12.02", "H -2.89 -0.50 12.96", "H -5.05 -1.76 13.63", "H -5.99 -0.49 12.80", "H -5.01 1.23 14.34", "H -4.09 -0.03 15.17", "H -6.20 0.50 16.44", "H -7.17 0.09 15.01", "H -6.24 -1.18 15.84"]}, "run_times": ["rev-vdW-DF2 relaxation of a molecule in VASP, with the learned potential PET-MAD-S choosing the steps, 4 runs (19 atoms): 325 to 1,616 s each on 32 vCPUs (AMD EPYC).", "single points of a molecule in VASP, in rev-vdW-DF2, optB88-vdW, BEEF-vdW (19 atoms): 177 s on 32 vCPUs (Intel Xeon).", "single points of a molecule in VASP, in r²SCAN+rVV10 (19 atoms): 283 s on 32 vCPUs (AMD EPYC).", "rev-vdW-DF2 relaxation of a molecule in VASP, with the learned potential PET-MAD-S choosing the steps (2 atoms): 160 s on 8 vCPUs (AMD EPYC).", "single points of a molecule in VASP, in rev-vdW-DF2, optB88-vdW, BEEF-vdW (2 atoms): 206 s on 8 vCPUs (AMD EPYC).", "single points of a molecule in VASP, in r²SCAN+rVV10 (2 atoms): 183 s on 8 vCPUs (AMD EPYC).", "search over packings with the learned potential PET-MAD-S and D3, 12 runs (60 to 81 atoms): 342 to 1,102 s each on 32 vCPUs (AMD EPYC, Intel Xeon).", "rev-vdW-DF2 relaxation in VASP, with the learned potential PET-MAD-S choosing the steps, 8 runs (72 to 81 atoms): 2,313 to 5,604 s each on 32 vCPUs (AMD EPYC).", "rev-vdW-DF2 relaxation in VASP, with the learned potential PET-MAD-S choosing the steps, 5 runs (36 to 45 atoms): 1,293 to 3,692 s each on 16 vCPUs (AMD EPYC, Intel Xeon).", "single points in VASP, in rev-vdW-DF2, optB88-vdW, BEEF-vdW, 3 runs (72 to 81 atoms): 2,463 to 3,656 s each on 32 vCPUs (AMD EPYC, Intel Xeon).", "single points in VASP, in rev-vdW-DF2, optB88-vdW, BEEF-vdW, 3 runs (36 to 45 atoms): 2,497 to 4,440 s each on 16 vCPUs (AMD EPYC, Intel Xeon).", "single points in VASP, in r²SCAN+rVV10, 4 runs (36 to 81 atoms): 4,265 to 8,802 s each on 32 vCPUs (AMD EPYC).", "single points in VASP, in rev-vdW-DF2, with spin, 2 runs (72 to 81 atoms): 665 to 921 s each on 32 vCPUs (AMD EPYC)."]}